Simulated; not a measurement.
{"series": "Wet etching by OH⁻, with 3 further water molecules: MF₃–NH₂", "what_changes": "the element M", "about": "These values are gathered from the members' own records, and the series may have further members that aren't given here. A pair of members is compared in the methods that have both. The methods disagree on it if two put it in opposite orders, each by more than any stated margin, and it's otherwise too close to tell if one is within that margin. Signs are counted likewise. A percentage is null where the mean size is within the margin. Agreement between methods doesn't show that they're right.", "quantities": [{"quantity": "the free-energy barrier at 25 °C, in kJ/mol, as the largest rise from the separate reactants, their complex or an intermediate", "methods_and_checks": ["Each cluster is a free molecule, whose name gives the bond that breaks after a dash, or as atoms 1 and 2 of its SMILES, and one step's rate isn't a film's etch rate. The functionals' values are def2-TZVPD single points by PySCF 2.15.1, in SMD water unless another continuum is named, on B3LYP-D4's structures, which a learned potential proposed, and with B3LYP-D4's vibrations. Any CCSD(T) is Psi4 1.11's DLPNO, with MP2's correction to the basis limit and ωB97M-V's solvation. The separate reactants are the cluster alone, and the etchant with its waters, each at 1 mol/L but for water, which is pure. Every method's barrier is along the path whose top is the lowest found by ωB97M-V, though it may start from a minimum beside that path, and every method's highest free energy is on that same path, which needn't be the lowest by the other methods. These calculations missed their check against measurements. ωB97M-V's barriers are 13 kJ/mol (17%) off on average for molecules in water, and order 49 of 53 clearly different pairs rightly, but its differences are about as far off as the measured ones are large. Against films' etch rates it's 27 kJ/mol (30%) off for Si, Ge and their compounds, and 44 (54%) too low for metals' oxides. It orders only 24 of 35 clear pairs of films rightly, and wrongly makes nitride faster than silica in dilute HF, and Ge slower than Si in H₂O₂.", "Water's own path also runs in such a bath, so a barrier above water's doesn't mean that this etchant slows the step.", {"for": ["TiF₃–NH₂", "ZrF₃–NH₂", "HfF₃–NH₂"], "about": "A metal starts with at most four neighbours here, fewer than it has in many solids, and so may react far more easily than its film. Its levels include its uptake of water, which is taken to be fast, so they aren't like for like with a nonmetal's. It can take up only the case's own few waters, which it shares with any second metal, so it may still have too few."}], "members": [{"member": "SiF₃–NH₂", "note": "Associative.", "ωB97M-V": 39.6, "PBE0-D3(BJ)": 40.9, "r²SCAN-D4": 34.7, "LC-ωPBE-D3(BJ)": 45.9, "CCSD(T)": 43.1, "ωB97M-V in C-PCM": 38.0}, {"member": "GeF₃–NH₂", "note": "Associative.", "ωB97M-V": 45.6, "PBE0-D3(BJ)": 46.7, "r²SCAN-D4": 48.9, "LC-ωPBE-D3(BJ)": 49.8, "CCSD(T)": 45.8, "ωB97M-V in C-PCM": 43.9}, {"member": "TiF₃–NH₂", "note": "Hydrolysis.", "ωB97M-V": 29.1, "r²SCAN-D4": 28.5, "LC-ωPBE-D3(BJ)": 32.0, "CCSD(T)": 34.4, "ωB97M-V in C-PCM": 22.6}, {"member": "ZrF₃–NH₂", "note": "Hydrolysis.", "ωB97M-V": 47.7, "PBE0-D3(BJ)": 44.1, "r²SCAN-D4": 43.0, "LC-ωPBE-D3(BJ)": 50.4, "CCSD(T)": 51.2, "ωB97M-V in C-PCM": 59.7}, {"member": "HfF₃–NH₂", "note": "Hydrolysis.", "ωB97M-V": 49.4, "PBE0-D3(BJ)": 54.9, "r²SCAN-D4": 47.4, "LC-ωPBE-D3(BJ)": 56.3, "CCSD(T)": 55.8, "ωB97M-V in C-PCM": 52.3}]}, {"quantity": "the path's highest free energy above the separate reactants at 25 °C, in kJ/mol", "methods_and_checks": ["Each cluster is a free molecule, whose name gives the bond that breaks after a dash, or as atoms 1 and 2 of its SMILES, and one step's rate isn't a film's etch rate. The functionals' values are def2-TZVPD single points by PySCF 2.15.1, in SMD water unless another continuum is named, on B3LYP-D4's structures, which a learned potential proposed, and with B3LYP-D4's vibrations. Any CCSD(T) is Psi4 1.11's DLPNO, with MP2's correction to the basis limit and ωB97M-V's solvation. The separate reactants are the cluster alone, and the etchant with its waters, each at 1 mol/L but for water, which is pure. Every method's barrier is along the path whose top is the lowest found by ωB97M-V, though it may start from a minimum beside that path, and every method's highest free energy is on that same path, which needn't be the lowest by the other methods. These calculations missed their check against measurements. ωB97M-V's barriers are 13 kJ/mol (17%) off on average for molecules in water, and order 49 of 53 clearly different pairs rightly, but its differences are about as far off as the measured ones are large. Against films' etch rates it's 27 kJ/mol (30%) off for Si, Ge and their compounds, and 44 (54%) too low for metals' oxides. It orders only 24 of 35 clear pairs of films rightly, and wrongly makes nitride faster than silica in dilute HF, and Ge slower than Si in H₂O₂.", "Water's own path also runs in such a bath, so a barrier above water's doesn't mean that this etchant slows the step.", {"for": ["TiF₃–NH₂", "ZrF₃–NH₂", "HfF₃–NH₂"], "about": "A metal starts with at most four neighbours here, fewer than it has in many solids, and so may react far more easily than its film. Its levels include its uptake of water, which is taken to be fast, so they aren't like for like with a nonmetal's. It can take up only the case's own few waters, which it shares with any second metal, so it may still have too few."}], "members": [{"member": "SiF₃–NH₂", "ωB97M-V": 39.6, "PBE0-D3(BJ)": 40.9, "r²SCAN-D4": 34.7, "LC-ωPBE-D3(BJ)": 45.9, "CCSD(T)": 43.1, "ωB97M-V in C-PCM": 35.8}, {"member": "GeF₃–NH₂", "ωB97M-V": 38.2, "PBE0-D3(BJ)": 35.2, "r²SCAN-D4": 32.4, "LC-ωPBE-D3(BJ)": 42.4, "CCSD(T)": 38.8}, {"member": "TiF₃–NH₂", "ωB97M-V": -124.0, "PBE0-D3(BJ)": -109.9, "r²SCAN-D4": -122.1, "LC-ωPBE-D3(BJ)": -116.4, "CCSD(T)": -149.0, "ωB97M-V in C-PCM": -139.8}, {"member": "ZrF₃–NH₂", "ωB97M-V": -143.3, "PBE0-D3(BJ)": -126.3, "r²SCAN-D4": -140.4, "LC-ωPBE-D3(BJ)": -134.8, "CCSD(T)": -144.0, "ωB97M-V in C-PCM": -172.2}, {"member": "HfF₃–NH₂", "ωB97M-V": -154.9, "PBE0-D3(BJ)": -128.4, "r²SCAN-D4": -148.7, "LC-ωPBE-D3(BJ)": -142.5, "CCSD(T)": -150.0, "ωB97M-V in C-PCM": -196.0}]}]}